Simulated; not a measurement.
{"property": "wetting of a surface by a metal: the energies of its first pseudomorphic layers", "metal": "Ir", "substrate": "bare WC(0001), ending in W", "series": ["Whole layers on bare WC(0001), ending in W, by the metal", "Whole layers of Ir, by the substrate"], "slab": "The slab was cut from the bulk crystal, with 7 atomic layers, and W outermost on both sides. The lowest 3 are held at the bulk's places. Its cell has 7 atoms.", "method": "Plane-wave PAW DFT, with a dipole correction, a 16×16 k-mesh and 0.15 eV of Gaussian smearing, from which the energies are extrapolated to none. r²SCAN+rVV10 (cutoff 570 eV) chose the structures. PBEsol (420 eV), rev-vdW-DF2 (420 eV) and RPBE (420 eV) relaxed those again wherever they give a value, with no wider search. All are on r²SCAN+rVV10's lattice. In the DFT code each final energy had a search for lower electronic states with collinear spins, which doesn't try every magnetic order. There is no spin–orbit, zero-point or thermal term, and no vibrations were calculated. The free atom is in each method's lowest state, which needn't be the real atom's.", "search": "Each layer has one atom in the face's smallest cell. It was relaxed from several symmetric places on each of the lowest stacks so far. Each method then relaxed the best again from a shifted start with no symmetry, while the other places may be saddles. The face's smallest cell allows nothing with a longer period, such as a slightly denser or looser layer, a dislocation, a ripple, or an alloy or antiferromagnetic order within a layer, any of which could lie lower. The clean face is unreconstructed too, which favours wetting where the real one reconstructs.", "definitions": "A layer's energy is the best stack's with it less the best without it, for each atom, over the unstrained bulk metal. If the first is negative, a whole layer is lower than large islands on this bare surface, so the metal wets it in equilibrium. If it's positive, this pseudomorphic layer alone doesn't wet.", "known_errors": "This method missed our own mark against measurements. In r²SCAN+rVV10 the first layer's sign gave the observed growth in 29 of 35 pairs, and wrongly said 'wets' in 1 and 'does not wet' in 5, while guessing that metals alone are wetted gets 29. Most of the latter misses are cobalt's. Real growth needn't be in equilibrium, and no nitride or carbide was among those pairs. On twelve of their own faces, metals' layers, which should be zero, were within 0.04 eV of it (about 1% of their cohesive energies). The smallest cell can hold a layer that isn't stable. ", "layers'_energies_over_the_bulk_metal_eV": {"layer 1": {"r²SCAN+rVV10": -0.86, "PBEsol": -0.82, "rev-vdW-DF2": -0.88, "RPBE": -0.91}, "layer 2": {"r²SCAN+rVV10": 0.7, "PBEsol": 0.7, "rev-vdW-DF2": 0.61, "RPBE": 0.54}, "layer 3": {"r²SCAN+rVV10": 0.26, "PBEsol": 0.24, "rev-vdW-DF2": 0.18, "RPBE": 0.13}}, "agreement_on_the_sign": {"layer 1": "all 4 methods agree", "layer 2": "all 4 methods agree", "layer 3": "all 4 methods agree"}, "first_layer's_change_of_the_surface_energy_J_per_m2": {"r²SCAN+rVV10": -1.89, "PBEsol": -1.8, "rev-vdW-DF2": -1.93, "RPBE": -1.99}, "first_layer's_binding_against_free_atoms_eV": {"r²SCAN+rVV10": 8.44, "PBEsol": 9.2, "rev-vdW-DF2": 8.59, "RPBE": 7.44}, "free_atom's_unpaired_electrons": {"r²SCAN+rVV10": 3.0, "PBEsol": 3.0, "rev-vdW-DF2": 3.0, "RPBE": 3.0}, "bulk_metal_cohesive_energy_eV": {"r²SCAN+rVV10": 7.58, "PBEsol": 8.38, "rev-vdW-DF2": 7.71, "RPBE": 6.53}, "in_r²SCAN+rVV10": {"surface_cell_ang": [[2.518, 1.454], [-2.518, 1.454]], "bulk_metal": "fcc, with a = 3.834 Å", "principal_strains_of_the_layers_percent": {"against its own fcc (111)": [7.2, 7.2]}, "clean_slab": {"work_function_eV": 5.12}, "with 1 layer": {"neighbours_beneath_from_the_first_layer_up": ["3 W at 2.63 Å, and straight above C at a depth of 3.42 Å"], "top_layer's_other_places_over_this_one_eV": {"3 W at 2.65 Å": 0.4}, "bader_charges_from_the_first_layer_up_e": [-0.54], "Hirshfeld_moments_from_the_first_layer_up_muB": [0.0], "top_layer's_d_band_centre_within_-10_to_8_eV_of_the_Fermi_level_eV": -2.21, "work_function_eV": 4.3, "atoms_ang": ["W 0.000 0.000 2.000", "C -0.839 1.454 3.416", "W 0.000 0.000 4.833", "C -0.839 1.454 6.246", "W 0.000 0.000 7.669", "C -0.839 1.454 9.082", "W 0.000 0.000 10.483", "Ir 1.678 0.000 12.506"]}, "with 2 layers": {"neighbours_beneath_from_the_first_layer_up": ["3 W at 2.68 Å, and straight above C at a depth of 3.51 Å", "3 Ir at 2.70 Å, and straight above W at a depth of 4.21 Å"], "bader_charges_from_the_first_layer_up_e": [-0.36, -0.1], "Hirshfeld_moments_from_the_first_layer_up_muB": [0.28, 0.72], "top_layer's_d_band_centre_within_-10_to_8_eV_of_the_Fermi_level_eV": -1.81, "work_function_eV": 5.54, "atoms_ang": ["W 0.000 0.000 2.000", "C -0.839 1.454 3.416", "W 0.000 0.000 4.833", "C -0.839 1.453 6.242", "W 0.000 -0.001 7.673", "C -0.839 1.453 9.075", "W 0.000 -0.002 10.486", "Ir 1.678 -0.002 12.580", "Ir 5.035 -0.002 14.696"]}, "with 3 layers": {"neighbours_beneath_from_the_first_layer_up": ["3 W at 2.69 Å, and straight above C at a depth of 3.51 Å", "3 Ir at 2.74 Å, and straight above W at a depth of 4.28 Å", "3 Ir at 2.65 Å"], "bader_charges_from_the_first_layer_up_e": [-0.44, 0.06, -0.08], "Hirshfeld_moments_from_the_first_layer_up_muB": [0.0, 0.0, 0.0], "top_layer's_d_band_centre_within_-10_to_8_eV_of_the_Fermi_level_eV": -1.98, "work_function_eV": 5.45, "atoms_ang": ["W 0.000 0.000 2.000", "C -0.839 1.454 3.416", "W 0.000 0.000 4.833", "C -0.839 1.454 6.245", "W 0.000 0.000 7.672", "C -0.839 1.454 9.084", "W 0.000 0.000 10.485", "Ir 1.678 0.000 12.593", "Ir 5.035 0.000 14.761", "Ir 8.392 0.000 16.812"]}}, "run_times": ["r²SCAN+rVV10 relaxation of a clean slab (7 atoms): 46 s on 16 vCPUs (AMD EPYC).", "r²SCAN+rVV10 relaxation of whole layers, with the search for lower states, in the DFT code, 22 runs (8 to 10 atoms): 128 to 1,257 s each on 8 vCPUs (AMD EPYC, Intel Xeon).", "r²SCAN+rVV10 relaxation of whole layers from a shifted start, with no symmetry, in the DFT code, 3 runs (8 to 10 atoms): 28 to 114 s each on 8 vCPUs (AMD EPYC).", "PBEsol relaxation of a clean slab (7 atoms): 4 s on 16 vCPUs (AMD EPYC).", "PBEsol relaxation of whole layers, with the search for lower states, in the DFT code, 3 runs (8 to 10 atoms): 36 to 65 s each on 8 vCPUs (AMD EPYC).", "PBEsol relaxation of whole layers from a shifted start, with no symmetry, in the DFT code, 3 runs (8 to 10 atoms): 17 to 19 s each on 8 vCPUs (AMD EPYC).", "rev-vdW-DF2 relaxation of a clean slab (7 atoms): 7 s on 16 vCPUs (AMD EPYC).", "rev-vdW-DF2 relaxation of whole layers, with the search for lower states, in the DFT code, 3 runs (8 to 10 atoms): 41 to 74 s each on 8 vCPUs (AMD EPYC).", "rev-vdW-DF2 relaxation of whole layers from a shifted start, with no symmetry, in the DFT code, 3 runs (8 to 10 atoms): 22 to 26 s each on 8 vCPUs (AMD EPYC).", "RPBE relaxation of a clean slab (7 atoms): 4 s on 16 vCPUs (AMD EPYC).", "RPBE relaxation of whole layers, with the search for lower states, in the DFT code, 3 runs (8 to 10 atoms): 48 to 75 s each on 8 vCPUs (AMD EPYC).", "RPBE relaxation of whole layers from a shifted start, with no symmetry, in the DFT code, 3 runs (8 to 10 atoms): 16 to 47 s each on 8 vCPUs (AMD EPYC).", "r²SCAN+rVV10 single point of a clean slab, with the search for lower states, in the DFT code (7 atoms): 57 s on 16 vCPUs (AMD EPYC).", "r²SCAN+rVV10 states of a free atom in the DFT code (1 atoms): 242 s on 8 vCPUs (AMD EPYC).", "r²SCAN+rVV10 relaxation of a bulk metal in the DFT code (1 atoms): 12 s on 8 vCPUs (AMD EPYC).", "PBEsol single point of a clean slab, with the search for lower states, in the DFT code (7 atoms): 22 s on 16 vCPUs (AMD EPYC).", "PBEsol states of a free atom in the DFT code (1 atoms): 30 s on 8 vCPUs (AMD EPYC).", "PBEsol relaxation of a bulk metal in the DFT code (1 atoms): 8 s on 8 vCPUs (AMD EPYC).", "rev-vdW-DF2 single point of a clean slab, with the search for lower states, in the DFT code (7 atoms): 25 s on 16 vCPUs (AMD EPYC).", "rev-vdW-DF2 states of a free atom in the DFT code (1 atoms): 164 s on 8 vCPUs (AMD EPYC).", "rev-vdW-DF2 relaxation of a bulk metal in the DFT code (1 atoms): 7 s on 8 vCPUs (AMD EPYC).", "RPBE single point of a clean slab, with the search for lower states, in the DFT code (7 atoms): 21 s on 16 vCPUs (AMD EPYC).", "RPBE states of a free atom in the DFT code (1 atoms): 49 s on 8 vCPUs (AMD EPYC).", "RPBE relaxation of a bulk metal in the DFT code (1 atoms): 9 s on 8 vCPUs (AMD EPYC)."]}